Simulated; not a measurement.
{"material": "I4₁/amd GdVO₄(100) on P4₂/nmc ZrO₂(101)", "family": "junctions of semiconductors and insulators", "design": {"substrate": "ZrO2 P4_2/nmc", "film": "GdVO4", "fit": 1}, "method": "One abrupt interface between two stoichiometric slabs in vacuum, at 0 K, with the film strained to the substrate. Indices are on the axes of each space group's standard setting. Each crystal was relaxed beforehand in r²SCAN+rVV10 in VASP. The learned potential PET-MAD ranked its faces and endings, and with D3 chose the arrangement, and but for magnetic metals and some other magnets set the film's thinning and inner displacements and each slab's far face, which DFT holds as they are. r²SCAN+rVV10 in our DFT code (PAW, 480 eV, dipole correction) relaxed up to 6 Å on each side of the interface, and the same atoms of each slab alone, for up to three pairs of endings. The values are those of the pair with the highest work of separation less the cost of its two cuts, which is the potential's less what the bare slabs gain in DFT. Band edges are those of the unstrained bulk crystals in HSE06, plus any spin–orbit shift from r²SCAN in VASP, lined up by the atoms' potentials in each slab's middle, and followed to the interface along any field there.", "check_against_measurements": {"summary": "The valence offsets were compared with published measurements on 103 pairs, whatever face was measured, and the conduction offsets on 40, many of them derived from measured gaps. They were 0.91 and 0.93 eV off (root mean square). Half of the valence offsets were within 0.38 eV, but 19 missed by over 1 eV, and the worst by 3.9 eV. Sorted afterwards, those with a face that is said to be made neutral by a partly filled plane, or with a warning of a field, did no better than predicting no change, and those with a gap of over 6 eV were about 1.2 eV off. The work and the dipole are unchecked. About a fifth of the library was added after this comparison: most of its magnets, ordered alloys and semimetals, every crystal of over 24 atoms, and those with Pr, Nd or a noble gas.", "properties": {"valence offset": {"bar": "missed, with a mean error in a change of 0.92 eV, against a bar of 0.35 and 1.76 for predicting no change", "least_change_taken_as_resolved": "0.95 eV"}, "conduction offset": {"bar": "missed, with a mean error in a change of 0.70 eV, against a bar of 0.35 and 1.42 for predicting no change", "least_change_taken_as_resolved": "0.95 eV"}}}, "known_limit": "Where our DFT code holds a lanthanide's 4f shell in the core, it uses pslibrary's PAW files with an added f projector. That projector was set by agreement with VASP, so a repeat in VASP isn't wholly independent.", "warnings": ["The 4f electrons of Gd are held in the core, as for a trivalent atom, by pslibrary's PAW files with an added f projector that was set by agreement with VASP.", "Nothing tests how far the two crystals would react in time, or whether this interface could be grown. Other faces, endings or oxygen contents can give very different values."], "substrate": {"formula": "ZrO2", "space_group": "P4_2/nmc", "lattice_lengths_A": [3.596, 3.596, 5.201], "face": "(101)", "cells_in_the_ending": 1, "outer_planes_before_relaxing": "O₂, Zr₂ at 0.9 Å, O₂ at 1.6 Å, O₂ at 3.1 Å", "on_the_relaxed_bare_face": "each element's outermost atom lies at a depth of 0.0 Å for O and 0.8 Å for Zr", "hse06_gap_eV": 5.69, "r2scan_rvv10_gap_without_spin_orbit_coupling_eV": 4.58, "spin_orbit_coupling_included": true, "bare_ionisation_energy_eV": 8.27, "bare_electron_affinity_eV": 2.57}, "film": {"formula": "GdVO4", "space_group": "I4_1/amd", "lattice_lengths_A": [7.159, 7.159, 6.317], "face": "(100)", "cells_in_the_ending": 1, "outer_planes_before_relaxing": "O₂, Gd₂V₂O₄ at 1.3 Å, O₂ at 2.6 Å", "on_the_relaxed_bare_face": "each element's outermost atom lies at a depth of 0.0 Å for O, 1.2 Å for V and 1.3 Å for Gd", "note": "The lattice lengths are the unstrained crystal's, and the bare levels the strained film's.", "hse06_gap_eV": 4.46, "r2scan_rvv10_gap_without_spin_orbit_coupling_eV": 3.31, "spin_orbit_coupling_included": true, "bare_ionisation_energy_eV": 8.59, "bare_electron_affinity_eV": 4.13}, "fit": "1 cell of GdVO₄(100) on 2 of ZrO₂(101), with [001] along [10-1], in 45.5 Å² and 156 atoms; the film is strained by +0.5% and +0.1% in the plane and +0.1% along its normal", "values": {"valence_offset_eV": 0.06, "conduction_offset_eV": -1.17, "work_of_separation_J_per_m2": 1.32, "shortest_distance_across_A": 2.11, "interface_dipole_eV": 0.39, "alignment": "between types I and II, as the two valence edges are nearly level"}, "standard_errors": {}, "definitions": {"valence_offset_eV": "The film's valence edge less the substrate's.", "conduction_offset_eV": "The film's conduction edge less the substrate's.", "work_of_separation_J_per_m2": "The energy to part the interface into two relaxed slabs, with the film still strained.", "shortest_distance_across_A": "The shortest distance between an atom of the substrate and one of the film.", "interface_dipole_eV": "How far joining raises the film's levels against the substrate's, from where a common vacuum level puts them."}, "search": ["the learned potential PET-MAD, with D3's dispersion, relaxed 32 placings, and has a work of separation of 1.31 J/m² for this one", "ZrO₂ ends, before relaxing and in one cell of its face, in O₂, Zr₂ at 0.9 Å, O₂ at 1.6 Å, O₂ at 3.1 Å", "GdVO₄ ends, before relaxing and in one cell of its face, in O₂, Gd₂V₂O₄ at 1.3 Å, O₂ at 2.6 Å", "the potential has no spin, and was given Y in place of Gd"], "other_endings": [], "bonding": "shortest distance across 2.11 Å (O–Zr, the film's atom first); contacts within 1.17 times their covalent radii and 0.7 Å of both atoms' shortest: O–Zr 4.4 per nm² at 2.11–2.15 Å, Gd–O 4.4 per nm² at 2.38–2.40 Å", "structure": {"cell_A": [[0.0, 6.323, 0.0], [-7.192, 0.0, 0.0], [0.0, 0.0, 56.0]], "symbols": "O O Zr Zr O O O O Zr Zr O O O O Zr Zr O O O O Zr Zr O O O O Zr Zr O O O O Zr Zr O O O O Zr Zr O O O O Zr Zr O O O O Zr Zr O O O O Zr Zr O O O O Zr Zr O O O O Zr Zr O O O O Zr Zr O O O O Zr Zr O O O O Gd Gd V V O O O O O O O O Gd Gd V V O O O O O O O O Gd Gd V V O O O O O O O O Gd Gd V V O O O O O O O O Gd Gd V V O O O O O O O O Gd Gd V V O O O O O O", "substrate_atoms": 84, "positions_from_the_learned_potential_A": [[-1.82, 5.76, 7.52], [-3.59, 2.26, 7.73], [-3.58, 4.58, 8.46], [-1.8, 1.31, 8.34], [-1.79, 3.7, 9.03], [-3.6, 0.11, 9.29], [-1.8, 1.54, 10.43], [-3.59, 4.3, 10.7], [-3.59, 0.29, 11.34], [-1.8, 3.41, 11.29], [-1.8, 5.74, 11.92], [-3.6, 2.17, 12.2], [-1.8, 3.61, 13.38], [-3.6, 0.02, 13.67], [-3.6, 2.33, 14.27], [-1.8, 5.49, 14.27], [-1.8, 1.47, 14.86], [-3.6, 4.21, 15.15], [-1.8, 5.66, 16.34], [-3.6, 2.07, 16.63], [-3.6, 4.37, 17.22], [-1.8, 1.21, 17.22], [-1.8, 3.52, 17.82], [-3.6, 6.25, 18.11], [-1.8, 1.38, 19.29], [-3.6, 4.11, 19.59], [-3.6, 0.09, 20.18], [-1.8, 3.26, 20.18], [-1.8, 5.56, 20.77], [-3.6, 1.97, 21.07], [-1.8, 3.38, 22.24], [-3.57, 6.2, 22.54], [-3.61, 2.15, 23.17], [-1.8, 5.25, 23.08], [-1.8, 1.38, 23.92], [-3.6, 4.05, 23.95], [-1.8, 5.38, 25.1], [-3.73, 2.14, 25.66], [-3.6, 4.26, 26.06], [-1.8, 0.9, 26.11], [-1.8, 3.72, 27.08], [-3.53, 6.19, 26.7], [-5.41, 5.76, 7.52], [-7.19, 2.26, 7.73], [-7.17, 4.58, 8.46], [-5.4, 1.31, 8.34], [-5.39, 3.7, 9.03], [-0.01, 0.11, 9.29], [-5.4, 1.54, 10.43], [-7.19, 4.3, 10.7], [-7.19, 0.29, 11.34], [-5.39, 3.41, 11.29], [-5.39, 5.74, 11.92], [-0.0, 2.17, 12.2], [-5.39, 3.61, 13.38], [0.0, 0.02, 13.67], [0.0, 2.33, 14.27], [-5.39, 5.49, 14.27], [-5.39, 1.47, 14.86], [0.0, 4.21, 15.15], [-5.39, 5.66, 16.34], [0.0, 2.07, 16.63], [0.0, 4.37, 17.22], [-5.39, 1.21, 17.22], [-5.39, 3.52, 17.82], [0.0, 6.25, 18.11], [-5.39, 1.38, 19.29], [0.0, 4.11, 19.59], [0.0, 0.09, 20.18], [-5.39, 3.26, 20.18], [-5.39, 5.56, 20.77], [0.0, 1.97, 21.07], [-5.39, 3.4, 22.24], [-0.03, 6.2, 22.54], [-7.19, 2.15, 23.17], [-5.4, 5.3, 23.07], [-5.4, 1.27, 23.75], [-7.19, 4.04, 23.95], [-5.4, 5.4, 25.11], [-7.06, 2.14, 25.66], [-0.0, 4.26, 26.05], [-5.4, 0.86, 26.11], [-5.4, 4.04, 27.22], [-0.08, 6.19, 26.71], [-1.81, 3.81, 48.48], [-5.4, 4.54, 48.48], [-5.4, 0.17, 47.17], [-1.8, 1.86, 47.17], [-1.8, 4.97, 47.3], [-5.4, 3.38, 47.3], [-3.11, 6.11, 47.35], [-4.09, 2.24, 47.35], [-0.49, 6.11, 47.36], [-6.71, 2.24, 47.36], [-5.41, 4.46, 45.93], [-1.79, 3.89, 45.93], [-5.41, 0.7, 45.01], [-1.8, 1.33, 45.01], [-1.8, 3.39, 43.71], [-5.4, 4.96, 43.71], [-5.39, 1.82, 43.7], [-1.81, 0.22, 43.7], [-6.71, 2.89, 43.68], [-0.49, 5.46, 43.68], [-4.08, 2.91, 43.7], [-3.12, 5.45, 43.7], [-1.83, 1.32, 42.41], [-5.37, 0.71, 42.41], [-1.78, 3.87, 41.46], [-5.42, 4.48, 41.45], [-5.4, 0.22, 40.14], [-1.8, 1.81, 40.14], [-1.8, 4.97, 40.14], [-5.4, 3.39, 40.14], [-3.13, 6.05, 40.14], [-4.07, 2.31, 40.14], [-0.5, 6.08, 40.14], [-6.7, 2.27, 40.14], [-5.43, 4.48, 38.83], [-1.77, 3.87, 38.83], [-5.38, 0.71, 37.87], [-1.82, 1.32, 37.87], [-1.81, 3.38, 36.56], [-5.4, 4.97, 36.56], [-5.4, 1.81, 36.56], [-1.81, 0.22, 36.56], [-6.72, 2.89, 36.55], [-0.48, 5.47, 36.56], [-4.1, 2.92, 36.56], [-3.11, 5.43, 36.56], [-1.83, 1.32, 35.24], [-5.37, 0.71, 35.24], [-1.78, 3.87, 34.29], [-5.42, 4.48, 34.29], [-5.4, 0.21, 33.01], [-1.8, 1.82, 33.01], [-1.8, 4.98, 32.99], [-5.4, 3.38, 32.98], [-3.12, 6.06, 33.0], [-4.09, 2.29, 32.99], [-0.49, 6.08, 33.0], [-6.71, 2.29, 32.99], [-5.4, 4.48, 31.67], [-1.8, 3.88, 31.68], [-5.4, 0.69, 30.79], [-1.8, 1.3, 30.79], [-1.8, 3.36, 29.43], [-5.4, 4.97, 29.39], [-5.4, 1.87, 29.56], [-1.8, 0.18, 29.52], [-6.73, 2.93, 29.56], [-0.49, 5.42, 29.48], [-4.07, 2.94, 29.57], [-3.12, 5.42, 29.48], [-1.8, 1.32, 28.21], [-5.4, 0.83, 28.21]], "relaxed_positions_A": [[-1.82, 5.76, 7.52], [-3.59, 2.26, 7.73], [-3.58, 4.58, 8.46], [-1.8, 1.31, 8.34], [-1.79, 3.7, 9.03], [-3.6, 0.11, 9.29], [-1.8, 1.54, 10.43], [-3.59, 4.3, 10.7], [-3.59, 0.29, 11.34], [-1.8, 3.41, 11.29], [-1.8, 5.74, 11.92], [-3.6, 2.17, 12.2], [-1.8, 3.61, 13.38], [-3.6, 0.02, 13.67], [-3.6, 2.33, 14.27], [-1.8, 5.49, 14.27], [-1.8, 1.47, 14.86], [-3.6, 4.21, 15.15], [-1.8, 5.66, 16.34], [-3.6, 2.07, 16.63], [-3.6, 4.37, 17.22], [-1.8, 1.21, 17.22], [-1.8, 3.52, 17.82], [-3.6, 6.25, 18.11], [-1.8, 1.38, 19.29], [-3.6, 4.11, 19.59], [-3.6, 0.09, 20.18], [-1.8, 3.26, 20.18], [-1.8, 5.56, 20.77], [-3.6, 1.97, 21.07], [-1.8, 3.38, 22.24], [-3.58, 6.2, 22.54], [-3.61, 2.16, 23.17], [-1.8, 5.26, 23.09], [-1.8, 1.36, 23.91], [-3.6, 4.05, 23.95], [-1.8, 5.38, 25.11], [-3.71, 2.13, 25.64], [-3.59, 4.26, 26.06], [-1.8, 0.9, 26.11], [-1.8, 3.74, 27.09], [-3.53, 6.19, 26.72], [-5.41, 5.76, 7.52], [-7.19, 2.26, 7.73], [-7.17, 4.58, 8.46], [-5.4, 1.31, 8.34], [-5.39, 3.7, 9.03], [-0.01, 0.11, 9.29], [-5.4, 1.54, 10.43], [-7.19, 4.3, 10.7], [-7.19, 0.29, 11.34], [-5.39, 3.41, 11.29], [-5.39, 5.74, 11.92], [-0.0, 2.17, 12.2], [-5.39, 3.61, 13.38], [0.0, 0.02, 13.67], [0.0, 2.33, 14.27], [-5.39, 5.49, 14.27], [-5.39, 1.47, 14.86], [0.0, 4.21, 15.15], [-5.39, 5.66, 16.34], [0.0, 2.07, 16.63], [0.0, 4.37, 17.22], [-5.39, 1.21, 17.22], [-5.39, 3.52, 17.82], [0.0, 6.25, 18.11], [-5.39, 1.38, 19.29], [0.0, 4.11, 19.59], [0.0, 0.09, 20.18], [-5.39, 3.26, 20.18], [-5.39, 5.56, 20.77], [0.0, 1.97, 21.07], [-5.39, 3.4, 22.24], [-0.02, 6.2, 22.54], [-7.18, 2.16, 23.17], [-5.39, 5.3, 23.08], [-5.39, 1.27, 23.77], [-7.19, 4.05, 23.95], [-5.39, 5.41, 25.12], [-7.08, 2.13, 25.64], [-0.0, 4.26, 26.05], [-5.39, 0.88, 26.09], [-5.39, 4.01, 27.21], [-0.07, 6.19, 26.72], [-1.81, 3.82, 48.56], [-5.4, 4.55, 48.55], [-5.4, 0.18, 47.24], [-1.8, 1.87, 47.24], [-1.8, 4.98, 47.37], [-5.4, 3.39, 47.37], [-3.11, 6.12, 47.42], [-4.09, 2.26, 47.42], [-0.49, 6.12, 47.43], [-6.71, 2.26, 47.43], [-5.41, 4.47, 46.0], [-1.79, 3.9, 46.0], [-5.41, 0.71, 45.08], [-1.8, 1.35, 45.08], [-1.8, 3.4, 43.79], [-5.4, 4.98, 43.78], [-5.39, 1.83, 43.77], [-1.81, 0.23, 43.77], [-6.71, 2.91, 43.75], [-0.49, 5.47, 43.75], [-4.08, 2.92, 43.77], [-3.12, 5.46, 43.77], [-1.83, 1.34, 42.48], [-5.37, 0.72, 42.48], [-1.78, 3.89, 41.53], [-5.42, 4.5, 41.52], [-5.4, 0.24, 40.21], [-1.8, 1.82, 40.21], [-1.8, 4.98, 40.21], [-5.4, 3.4, 40.21], [-3.13, 6.06, 40.21], [-4.07, 2.32, 40.21], [-0.5, 6.1, 40.21], [-6.7, 2.28, 40.22], [-5.43, 4.5, 38.9], [-1.77, 3.88, 38.9], [-5.38, 0.72, 37.94], [-1.82, 1.33, 37.94], [-1.81, 3.4, 36.63], [-5.4, 4.98, 36.63], [-5.4, 1.82, 36.63], [-1.81, 0.24, 36.63], [-6.72, 2.9, 36.63], [-0.48, 5.48, 36.63], [-4.1, 2.93, 36.63], [-3.11, 5.45, 36.63], [-1.83, 1.34, 35.32], [-5.37, 0.72, 35.32], [-1.78, 3.89, 34.36], [-5.42, 4.5, 34.36], [-5.4, 0.23, 33.06], [-1.8, 1.83, 33.07], [-1.8, 4.98, 33.05], [-5.4, 3.41, 33.04], [-3.12, 6.07, 33.06], [-4.09, 2.32, 33.05], [-0.49, 6.08, 33.05], [-6.71, 2.31, 33.04], [-5.4, 4.5, 31.72], [-1.8, 3.89, 31.74], [-5.39, 0.72, 30.8], [-1.8, 1.32, 30.81], [-1.8, 3.38, 29.45], [-5.4, 4.98, 29.4], [-5.4, 1.88, 29.57], [-1.8, 0.21, 29.53], [-6.72, 2.94, 29.58], [-0.49, 5.45, 29.51], [-4.07, 2.95, 29.58], [-3.11, 5.45, 29.51], [-1.8, 1.32, 28.22], [-5.39, 0.86, 28.2]], "largest_force_eV_per_A": 0.022}, "run_times": ["structure search with the learned potential PET-MAD and D3 (156 atoms): 387 s on 16 vCPUs (AMD EPYC).", "r²SCAN+rVV10 potentials and edges of a bulk crystal in our DFT code (6 atoms): 4 s on 16 vCPUs (AMD EPYC).", "HSE06 band edges of a bulk crystal in our DFT code (6 atoms): 6 s on 16 vCPUs (AMD EPYC).", "r²SCAN+rVV10 potentials and edges of a bulk crystal in our DFT code (12 atoms): 6 s on 16 vCPUs (AMD EPYC).", "HSE06 band edges of a bulk crystal in our DFT code (12 atoms): 31 s on 16 vCPUs (AMD EPYC).", "r²SCAN+rVV10 relaxation of a slab in our DFT code, 2 runs (72 to 156 atoms): 450 to 3,194 s each on 16 vCPUs (Intel Xeon).", "r²SCAN+rVV10 single point of a slab in our DFT code, 2 runs (72 to 156 atoms): 169 to 953 s each on 16 vCPUs (AMD EPYC).", "r²SCAN+rVV10 relaxation of a slab in our DFT code (84 atoms): 75 s on 16 vCPUs (AMD EPYC).", "r²SCAN+rVV10 single point of a slab in our DFT code (84 atoms): 53 s on 16 vCPUs (AMD EPYC)."]}